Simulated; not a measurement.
{"title": "Ordered monolayers of R–SO₃H (R = dodecyl) on bare β-Ga₂O₃(010), rebuilt into ridges", "method": "Plane-wave PAW DFT in VASP 6.6.1, at 0 K with no vibrations. rev-vdW-DF2 relaxed the structures, and r²SCAN+rVV10, optB88-vdW and BEEF-vdW are single points on those. The three vdW-DFs use VASP's recommended PAW datasets at 500 eV, and r²SCAN+rVV10 harder ones at 600 eV. The single points have real-space projectors, a dipole correction and on a metal a finer mesh of k-points than the relaxations. Smearing is Gaussian, of 0.15 eV on a metal and otherwise 0.03, and energies are extrapolated to none. At each density, rigid molecules with extended chains were packed from random starts, the learned potential PET-MAD-S with D3 relaxed and varied the best of those, and DFT relaxed the lowest few. The free molecule is the lowest of up to four conformers, with its chain extended. A second search on the potential began from the lowest arrangements of the heads and their protons that it had found with ethyl tails. Where a layer seemed to lie too high it had a further start, which was built from a like layer with another tail or on a like face, or came from a longer search on the potential.", "known_errors": "This kind of calculation missed our marks against measured monolayers, each of which was compared at its measured density, or else at the one with the lowest energy per molecule. For 33 layers the change of work function was off by 0.5 to 0.6 eV (69 to 87%, by the functional), mostly too negative, which is about as poor as guessing one value. Only 8 of those were measured from a clean face, and there rev-vdW-DF2 was off by 0.4 eV (56%). The tilts of 22 were off by 23° (109%), mostly too large. The thicknesses of 13 were off by 18%, and the densities of 18 by 19%, both mostly too small. The energies are unchecked. A second, harder search of 55 random layers found a packing over 0.1 eV lower for 3 of them, by up to 0.3 eV (16%). It moved their changes of work function, which depend strongly on the packing, by about 0.14 eV (12%) on average, and by up to 1.6 eV. Finer k-points moved 16 layers' energies by at most 0.02 eV (0.3% on average). The layer is a perfect crystal with at most three molecules in its cell, on a perfect face. So small a cell can space the heads unevenly, which overstates a layer's crowding. A real layer has disordered chains, domains and pinholes, and may rebuild the face, as thiolates do on Cu, Ag and Au by binding adatoms. The search started from the stated form of the head, with acidic protons free to move, so another form may be lower. No barrier to forming the layer, or to its falling apart, was calculated. The energies leave out the entropy that a gas loses on binding, and any solvent, so they don't by themselves say which density forms. ", "face": {"name": "bare β-Ga₂O₃(010), rebuilt into ridges", "made": "The slab was cut from the bulk crystal, with 6 planes, of which the lowest 2 are held. Its back is bare and relaxed. A wide search with a learned potential then found this form, in which a quarter of the top plane's Ga, each with two O, have moved on top of the rest, in rows, so that no Ga on that side has only three O. In rev-vdW-DF2, in our DFT code and a larger cell, it's 0.9 eV per nm² lower than the relaxed cut. It keeps the lattice constants of r²SCAN+rVV10, and was relaxed again in each layer's own cell.", "caveat": "A layer may bind the face as it was cut so much more strongly as to undo this form, which the search didn't try."}, "molecule": {"formula": "C₁₂H₂₆O₃S", "smiles": "OS(=O)(=O)CCCCCCCCCCCC", "R": "dodecyl"}, "equation": "R–SO₃H → RSO₃* + H*", "notation": "* marks what is on the face, and a negative energy is downhill from the clean face and the gas. The H* is on one of the face's anions. A tilt is from the face's normal, and the thickness runs from the clean face's highest atom to each molecule's highest, both other than H, and is averaged over the cell's molecules. The change of work function is that of the vacuum level over the face, against that under the slab. It leaves out band bending.", "layers": [{"molecules_per_nm²": 4.37, "area_per_molecule_Å²": 22.9, "molecules_in_the_cell": 3, "k_points": "2×3", "energy_of_the_equation_per_molecule_eV": {"rev-vdW-DF2": -3.12, "r²SCAN+rVV10": -3.43, "optB88-vdW": -3.66, "BEEF-vdW": -2.71}, "energy_per_area_in_rev-vdW-DF2_eV_per_nm²": -13.6, "change_of_work_function_eV": {"rev-vdW-DF2": -2.0, "r²SCAN+rVV10": -2.02, "optB88-vdW": -2.0, "BEEF-vdW": -1.92}, "tilt_of_each_tail_degrees": [32, 36, 29], "thickness_Å": 14.4, "gauche_bonds_within_the_cell's_tails": 1, "each_molecule's_bonds_to_the_face_Å": ["O–Ga 2.02, O–Ga 2.11", "O–Ga 1.98", "O–Ga 2.09, O–Ga 2.16, O–Ga 2.23"], "packings_relaxed_with_the_potential": 479, "DFT's_other_packings_above_it_eV_per_molecule": [0.05, 0.06, 0.07, 0.07], "notes_on_the_results": {"doubts": ["One of the face's Ga has moved by 0.8 Å under the layer, and the values include that change of the face."]}}, {"molecules_per_nm²": 2.91, "area_per_molecule_Å²": 34.4, "molecules_in_the_cell": 2, "k_points": "2×3", "energy_of_the_equation_per_molecule_eV": {"rev-vdW-DF2": -3.65, "r²SCAN+rVV10": -4.11, "optB88-vdW": -4.23, "BEEF-vdW": -3.11}, "energy_per_area_in_rev-vdW-DF2_eV_per_nm²": -10.6, "change_of_work_function_eV": {"rev-vdW-DF2": -2.6, "r²SCAN+rVV10": -2.66, "optB88-vdW": -2.61, "BEEF-vdW": -2.57}, "tilt_of_each_tail_degrees": [60, 57], "thickness_Å": 9.0, "gauche_bonds_within_the_cell's_tails": 0, "each_molecule's_bonds_to_the_face_Å": ["O–Ga 2.12, O–Ga 2.21", "O–Ga 2.09"], "packings_relaxed_with_the_potential": 479, "DFT's_other_packings_above_it_eV_per_molecule": [0.05, 0.1, 0.13]}, {"molecules_per_nm²": 1.46, "area_per_molecule_Å²": 68.7, "molecules_in_the_cell": 1, "k_points": "2×3", "energy_of_the_equation_per_molecule_eV": {"rev-vdW-DF2": -3.87, "r²SCAN+rVV10": -4.51, "optB88-vdW": -4.43, "BEEF-vdW": -3.12}, "energy_per_area_in_rev-vdW-DF2_eV_per_nm²": -5.6, "change_of_work_function_eV": {"rev-vdW-DF2": -2.18, "r²SCAN+rVV10": -2.25, "optB88-vdW": -2.19, "BEEF-vdW": -2.16}, "tilt_of_each_tail_degrees": [77], "thickness_Å": 4.5, "gauche_bonds_within_the_cell's_tails": 0, "each_molecule's_bonds_to_the_face_Å": ["O–Ga 2.08, O–Ga 2.08"], "packings_relaxed_with_the_potential": 236, "DFT's_other_packings_above_it_eV_per_molecule": [0.15]}], "between_the_densities": {"molecules_per_nm²_with_the_lowest_energy_per_molecule": {"rev-vdW-DF2": 1.46, "r²SCAN+rVV10": 1.46, "optB88-vdW": 1.46, "BEEF-vdW": 1.46}, "one_density_is_within_0.05_eV_of_the_lowest_in_every_method": true, "energy_of_each_added_molecule_eV": {"from 1.46 to 2.91 per nm²": {"rev-vdW-DF2": -3.4, "r²SCAN+rVV10": -3.7, "optB88-vdW": -4.0, "BEEF-vdW": -3.1}, "from 2.91 to 4.37 per nm²": {"rev-vdW-DF2": -2.0, "r²SCAN+rVV10": -2.1, "optB88-vdW": -2.5, "BEEF-vdW": -1.9}}, "note": "An added molecule's energy is a small difference between two layers, which magnifies their errors several times."}, "structure_of_one_layer": {"molecules_per_nm²": 4.37, "cell_Å": [[2.884, 11.854, 0.0], [-5.797, 0.0, 0.0], [0.0, 0.0, 48.0]], "atoms_Å": ["Ga -2.88 7.38 1.37 held", "Ga -0.05 4.48 1.37 held", "Ga 1.46 10.06 1.40 held", "Ga -4.38 1.80 1.40 held", "O -1.26 7.88 1.00 held", "O -1.66 3.98 1.00 held", "O 1.37 8.22 1.04 held", "O -4.30 3.64 1.04 held", "O -4.34 0.07 1.01 held", "O 1.42 11.79 1.01 held", "Ga -1.46 0.98 2.49 held", "Ga -1.47 10.88 2.49 held", "Ga -2.79 4.06 2.47 held", "Ga -0.13 7.80 2.47 held", "O 0.07 2.01 2.72 held", "O -2.99 9.85 2.72 held", "O -2.98 2.07 2.68 held", "O 0.05 9.79 2.68 held", "O 0.10 5.85 2.57 held", "O -3.03 6.01 2.57 held", "Ga -2.93 6.94 4.21", "Ga 0.02 4.94 4.23", "Ga 1.55 9.96 4.27", "Ga -4.47 1.90 4.22", "O -1.29 7.76 4.11", "O -1.62 4.10 4.11", "O 1.30 7.96 4.15", "O -4.22 3.90 4.15", "O -1.43 11.83 4.15", "O -1.48 0.03 4.14", "Ga -1.46 1.02 5.72", "Ga -1.42 10.81 5.73", "Ga -2.76 4.07 5.65", "Ga -0.14 7.81 5.65", "O 0.10 2.02 5.73", "O -3.02 2.10 5.64", "O 0.13 9.74 5.68", "O 0.04 5.90 5.81", "O -2.99 5.97 5.78", "Ga -2.92 6.93 7.36", "Ga -0.05 4.91 7.41", "Ga 1.66 9.97 7.30", "Ga -4.36 1.88 7.10", "O -1.36 7.89 7.23", "O -1.65 4.01 7.26", "O -1.46 11.85 7.25", "Ga -2.87 3.75 8.75", "Ga -2.92 -0.02 8.63", "Ga -0.89 5.83 10.56", "Ga -0.17 8.13 8.66", "O -4.31 3.85 7.33", "O 0.06 6.05 8.89", "O -3.05 5.87 8.92", "O 1.35 8.01 7.36", "O -3.00 9.83 5.75", "O -1.56 -0.02 7.20", "O -3.16 1.87 8.58", "O -1.63 4.10 10.15", "O 0.28 9.95 8.69", "O -0.81 7.75 10.40", "O -4.44 3.51 10.15", "S -4.83 3.71 11.56", "O -5.95 2.84 11.95", "O -5.17 5.18 11.73", "C -3.47 3.29 12.60", "C -3.73 3.38 14.10", "C -2.59 2.66 14.84", "C -2.53 2.98 16.33", "C -1.40 2.23 17.04", "C -1.17 2.67 18.48", "C -0.06 1.90 19.19", "C 0.26 2.43 20.59", "C 1.35 1.64 21.30", "C 1.72 2.22 22.67", "C 2.83 1.44 23.39", "C 3.22 2.07 24.73", "H -3.24 2.26 12.28", "H -2.64 3.96 12.31", "H -4.70 2.92 14.36", "H -3.77 4.44 14.40", "H -1.63 2.92 14.37", "H -2.71 1.56 14.70", "H -2.38 4.07 16.47", "H -3.49 2.74 16.82", "H -0.45 2.37 16.47", "H -1.60 1.14 17.01", "H -2.11 2.57 19.06", "H -0.93 3.75 18.50", "H 0.86 1.93 18.57", "H -0.34 0.83 19.25", "H 0.57 3.49 20.51", "H -0.66 2.42 21.20", "H 2.26 1.61 20.67", "H 1.03 0.58 21.42", "H 2.04 3.27 22.54", "H 0.82 2.25 23.31", "H 2.50 0.40 23.54", "H 3.72 1.39 22.73", "H 2.36 2.11 25.42", "H 4.02 1.49 25.23", "H 3.58 3.10 24.60", "O -1.20 8.26 12.95", "S -1.85 7.00 13.37", "O -2.01 6.05 12.18", "O -3.12 7.13 14.05", "C -0.69 6.17 14.46", "C -0.47 6.90 15.78", "C 0.57 6.15 16.61", "C 0.91 6.81 17.95", "C 1.99 6.04 18.71", "C 2.39 6.67 20.04", "C 3.46 5.85 20.77", "C 3.93 6.47 22.09", "C 5.00 5.63 22.78", "C 5.52 6.23 24.09", "C 6.64 5.41 24.73", "C 7.25 6.08 25.96", "H -1.09 5.16 14.61", "H 0.25 6.10 13.88", "H -1.42 6.99 16.33", "H -0.11 7.93 15.58", "H 1.50 6.07 16.02", "H 0.22 5.12 16.80", "H 1.25 7.85 17.77", "H -0.00 6.89 18.57", "H 2.89 5.95 18.07", "H 1.64 5.00 18.88", "H 1.50 6.77 20.69", "H 2.76 7.70 19.87", "H 4.34 5.73 20.10", "H 3.08 4.83 20.96", "H 4.32 7.48 21.90", "H 3.06 6.60 22.77", "H 5.85 5.49 22.09", "H 4.61 4.61 22.98", "H 5.89 7.26 23.89", "H 4.68 6.34 24.81", "H 6.25 4.41 25.00", "H 7.43 5.23 23.98", "H 6.49 6.25 26.74", "H 8.05 5.46 26.40", "H 7.69 7.06 25.70", "O 4.26 11.69 10.17", "S 2.91 11.07 9.99", "O 2.97 10.01 8.93", "O 1.85 12.09 9.78", "C 2.50 10.27 11.54", "C 1.75 11.21 12.49", "C 1.77 10.68 13.93", "C 3.09 10.96 14.65", "C 3.14 10.39 16.07", "C 4.43 10.73 16.82", "C 4.48 10.15 18.23", "C 5.76 10.53 18.99", "C 5.83 9.92 20.39", "C 7.08 10.32 21.17", "C 7.16 9.70 22.56", "C 8.39 10.14 23.36", "H 1.89 9.39 11.26", "H 3.45 9.91 11.96", "H 0.72 11.32 12.13", "H 2.20 12.22 12.46", "H 1.57 9.59 13.94", "H 0.95 11.15 14.49", "H 3.94 10.55 14.07", "H 3.25 12.06 14.70", "H 3.02 9.28 16.01", "H 2.27 10.76 16.64", "H 4.53 11.84 16.87", "H 5.30 10.37 16.24", "H 4.40 9.05 18.18", "H 3.60 10.50 18.80", "H 6.64 10.20 18.41", "H 5.83 11.63 19.06", "H 5.78 8.82 20.32", "H 4.93 10.23 20.97", "H 7.98 10.03 20.59", "H 7.12 11.43 21.26", "H 6.24 9.95 23.13", "H 7.16 8.60 22.46", "H 8.39 11.24 23.50", "H 8.42 9.67 24.35", "H 9.32 9.87 22.83", "H -4.00 5.98 9.21", "H -0.90 8.26 11.25", "H -1.26 3.36 10.70"]}, "run_times": ["rev-vdW-DF2 relaxation of a molecule in VASP, with the learned potential PET-MAD-S choosing the steps, 3 runs (42 atoms): 428 to 532 s each on 32 vCPUs (AMD EPYC, Intel Xeon).", "single points of a molecule in VASP, in rev-vdW-DF2, optB88-vdW, BEEF-vdW (42 atoms): 502 s on 32 vCPUs (AMD EPYC).", "single points of a molecule in VASP, in r²SCAN+rVV10 (42 atoms): 347 s on 32 vCPUs (AMD EPYC).", "search over packings with the learned potential PET-MAD-S and D3, 36 runs (84 to 186 atoms): 517 to 3,034 s each on 32 vCPUs (AMD EPYC, Intel Xeon).", "rev-vdW-DF2 relaxation in VASP, with the learned potential PET-MAD-S choosing the steps, 15 runs (60 to 186 atoms): 608 to 2,593 s each on 32 vCPUs (AMD EPYC, Intel Xeon).", "single points in VASP, in rev-vdW-DF2, optB88-vdW, BEEF-vdW, 4 runs (60 to 186 atoms): 947 to 1,328 s each on 32 vCPUs (AMD EPYC, Intel Xeon).", "single points in VASP, in r²SCAN+rVV10, 4 runs (60 to 186 atoms): 2,200 to 4,846 s each on 32 vCPUs (AMD EPYC, Intel Xeon).", "single points in VASP, in rev-vdW-DF2, with spin, 3 runs (102 to 186 atoms): 675 to 1,884 s each on 32 vCPUs (AMD EPYC, Intel Xeon).", "search over packings with the learned potential PET-MAD-S and D3, 18 runs (72 to 102 atoms): 237 to 724 s each on 16 vCPUs (AMD EPYC, Intel Xeon)."]}